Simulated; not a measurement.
{"material": "R-3c Ga₂O₃(10-11) on Fm-3m CaO(100)", "family": "junctions of semiconductors and insulators", "design": {"substrate": "CaO", "film": "Ga2O3 R-3c", "fit": 1}, "method": "One abrupt interface between two stoichiometric slabs in vacuum, at 0 K, with the film strained to the substrate. Indices are on the axes of each space group's standard setting. Each crystal was relaxed beforehand in r²SCAN+rVV10 in VASP. The learned potential PET-MAD ranked its faces and endings, and with D3 chose the arrangement, and but for magnetic metals and some other magnets set the film's thinning and inner displacements and each slab's far face, which DFT holds as they are. r²SCAN+rVV10 in our DFT code (PAW, 480 eV, dipole correction) relaxed up to 6 Å on each side of the interface, and the same atoms of each slab alone, for up to three pairs of endings. The values are those of the pair with the highest work of separation less the cost of its two cuts, which is the potential's less what the bare slabs gain in DFT. Band edges are those of the unstrained bulk crystals in HSE06, plus any spin–orbit shift from r²SCAN in VASP, lined up by the atoms' potentials in each slab's middle, and followed to the interface along any field there.", "check_against_measurements": {"summary": "The valence offsets were compared with published measurements on 103 pairs, whatever face was measured, and the conduction offsets on 40, many of them derived from measured gaps. They were 0.91 and 0.93 eV off (root mean square). Half of the valence offsets were within 0.38 eV, but 19 missed by over 1 eV, and the worst by 3.9 eV. Sorted afterwards, those with a face that is said to be made neutral by a partly filled plane, or with a warning of a field, did no better than predicting no change, and those with a gap of over 6 eV were about 1.2 eV off. The work and the dipole are unchecked. About a fifth of the library was added after this comparison: most of its magnets, ordered alloys and semimetals, every crystal of over 24 atoms, and those with Pr, Nd or a noble gas.", "properties": {"valence offset": {"bar": "missed, with a mean error in a change of 0.92 eV, against a bar of 0.35 and 1.76 for predicting no change", "least_change_taken_as_resolved": "0.95 eV"}, "conduction offset": {"bar": "missed, with a mean error in a change of 0.70 eV, against a bar of 0.35 and 1.42 for predicting no change", "least_change_taken_as_resolved": "0.95 eV"}}}, "known_limit": "Our DFT code often warns that a k-mesh, which is shifted off Γ, lacks the crystal's symmetry. For 107 bulk crystals with that warning, the HSE06 gaps were within 0.1 eV of VASP's. Its effect on the slabs is untested.", "warnings": ["Nothing tests how far the two crystals would react in time, or whether this interface could be grown. Other faces, endings or oxygen contents can give very different values."], "caution": "Some of these results are doubtful; see the notes after them.", "substrate": {"formula": "CaO", "space_group": "Fm-3m", "lattice_lengths_A": [4.793, 4.793, 4.793], "face": "(100)", "cells_in_the_ending": 1, "outer_planes_before_relaxing": "CaO, CaO at 2.4 Å", "on_the_relaxed_bare_face": "each element's outermost atom lies at a depth of 0.0 Å for Ca and 0.0 Å for O", "hse06_gap_eV": 5.31, "r2scan_rvv10_gap_without_spin_orbit_coupling_eV": 4.16, "spin_orbit_coupling_included": false, "bare_ionisation_energy_eV": 5.2, "bare_electron_affinity_eV": -0.12}, "film": {"formula": "Ga2O3", "space_group": "R-3c", "lattice_lengths_A": [4.985, 4.985, 13.421], "face": "(10-11)", "cells_in_the_ending": 1, "outer_planes_before_relaxing": "O, Ga at 0.4 Å, O at 0.8 Å, Ga at 1.2 Å", "on_the_relaxed_bare_face": "each element's outermost atom lies at a depth of 0.0 Å for O and 0.8 Å for Ga", "note": "The lattice lengths are the unstrained crystal's, and the bare levels the strained film's.", "hse06_gap_eV": 4.63, "r2scan_rvv10_gap_without_spin_orbit_coupling_eV": 3.53, "spin_orbit_coupling_included": true, "bare_ionisation_energy_eV": 9.11, "bare_electron_affinity_eV": 4.47}, "fit": "2 cells of Ga₂O₃(10-11) on 4 of CaO(100), with [1-210] along [001], in 45.9 Å² and 154 atoms; the film is strained by +2.0% and −3.9% in the plane and +1.2% along its normal", "values": {"valence_offset_eV": -1.35, "conduction_offset_eV": -2.03, "work_of_separation_J_per_m2": 1.15, "shortest_distance_across_A": 1.9, "interface_dipole_eV": 2.56, "alignment": "staggered (type II), with the lower conduction edge in Ga₂O₃ and the higher valence edge in CaO"}, "standard_errors": {}, "definitions": {"valence_offset_eV": "The film's valence edge less the substrate's.", "conduction_offset_eV": "The film's conduction edge less the substrate's.", "work_of_separation_J_per_m2": "The energy to part the interface into two relaxed slabs, with the film still strained.", "shortest_distance_across_A": "The shortest distance between an atom of the substrate and one of the film.", "interface_dipole_eV": "How far joining raises the film's levels against the substrate's, from where a common vacuum level puts them."}, "search": ["the learned potential PET-MAD, with D3's dispersion, relaxed 32 placings, and has a work of separation of 1.26 J/m² for this one", "CaO ends, before relaxing and in one cell of its face, in CaO, CaO at 2.4 Å", "Ga₂O₃ ends, before relaxing and in one cell of its face, in O, Ga at 0.4 Å, O at 0.8 Å, Ga at 1.2 Å"], "other_endings": [], "bonding": "shortest distance across 1.90 Å (Ga–O, the film's atom first); contacts within 1.17 times their covalent radii and 0.7 Å of both atoms' shortest: Ga–O 4.4 per nm² at 1.90–1.96 Å, O–Ca 13.1 per nm² at 2.21–2.78 Å", "structure": {"cell_A": [[3.389, 3.389, 0.0], [-6.778, 6.778, 0.0], [0.0, 0.0, 50.4]], "symbols": "Ca O Ca O Ca O Ca O Ca O Ca O Ca O Ca O Ca O Ca O Ca O Ca O Ca O Ca O Ca O Ca O Ca O Ca O Ca O Ca O Ca O Ca O Ca O Ca O Ca O Ca O Ca O Ca O Ca O Ca O Ca O Ca O O Ga O Ga O O Ga O Ga O O Ga O Ga O O Ga O Ga O O Ga O Ga O O Ga O Ga O O Ga O Ga O O Ga O Ga O O Ga O Ga O O Ga O Ga O O Ga O Ga O O Ga O Ga O O Ga O Ga O O Ga O Ga O O Ga O Ga O O Ga O Ga O O Ga O Ga O O Ga O Ga O", "substrate_atoms": 64, "positions_from_the_learned_potential_A": [[-1.69, 5.08, 6.64], [-0.0, 6.78, 6.67], [0.0, 6.78, 9.0], [-1.7, 5.08, 9.01], [-1.69, 5.08, 11.39], [-3.39, 3.39, 11.39], [-3.39, 3.39, 13.79], [-1.69, 5.08, 13.79], [-1.69, 5.08, 16.19], [-3.39, 3.39, 16.19], [-3.39, 3.39, 18.58], [-1.69, 5.08, 18.58], [-1.68, 5.14, 20.97], [-3.36, 3.44, 20.95], [-3.22, 3.51, 23.76], [-1.37, 5.25, 23.86], [-1.69, 8.47, 6.64], [-3.39, 6.78, 6.67], [-3.39, 6.78, 9.0], [-1.7, 8.47, 9.01], [-5.08, 5.08, 11.39], [-3.39, 6.78, 11.39], [-3.39, 6.78, 13.79], [-5.08, 5.08, 13.79], [-5.08, 5.08, 16.19], [-3.39, 6.78, 16.19], [-3.39, 6.78, 18.58], [-5.08, 5.08, 18.58], [-1.66, 8.43, 21.03], [-3.38, 6.75, 20.98], [-3.41, 6.74, 23.7], [-1.78, 8.45, 23.27], [-5.08, 8.47, 6.64], [-3.39, 10.16, 6.67], [-3.39, 10.17, 9.0], [1.69, 1.69, 9.01], [1.69, 1.69, 11.39], [-6.78, 6.78, 11.39], [-3.39, 10.17, 13.79], [1.69, 1.69, 13.79], [-5.08, 8.47, 16.19], [-6.78, 6.78, 16.19], [-3.39, 10.17, 18.58], [1.69, 1.69, 18.58], [-5.1, 8.41, 20.94], [3.36, 3.36, 20.89], [-3.5, 10.02, 23.19], [-5.21, 8.34, 23.43], [1.7, 5.08, 6.64], [-0.0, 3.39, 6.67], [0.0, 3.39, 9.0], [1.69, 5.08, 9.01], [1.69, 5.08, 11.39], [0.0, 3.39, 11.39], [0.0, 3.39, 13.79], [1.69, 5.08, 13.79], [-1.69, 1.69, 16.19], [0.0, 3.39, 16.19], [0.0, 3.39, 18.58], [1.69, 5.08, 18.58], [-1.72, 1.74, 20.96], [-0.0, 3.41, 20.95], [-0.02, 3.45, 23.34], [-1.71, 1.76, 23.17], [1.16, 4.61, 43.76], [-1.66, 2.72, 42.99], [-1.8, 4.55, 42.86], [-3.62, 5.01, 42.53], [-1.69, 7.33, 42.16], [0.63, 6.01, 41.41], [-1.14, 5.5, 41.24], [-3.09, 5.51, 40.73], [-1.39, 2.34, 40.18], [-0.73, 4.08, 39.92], [-1.29, 6.7, 39.47], [-4.02, 5.02, 39.07], [1.1, 5.3, 38.59], [-0.88, 5.26, 38.23], [-2.62, 4.62, 37.82], [-0.15, 3.47, 37.39], [-1.88, 2.83, 36.98], [-0.48, 6.16, 36.57], [-3.81, 4.77, 36.15], [-3.17, 6.5, 35.74], [-2.03, 4.03, 35.31], [-1.39, 5.76, 34.9], [-1.33, 7.76, 34.49], [-1.62, 2.62, 34.07], [0.03, 5.36, 33.66], [-2.58, 5.91, 33.23], [-4.32, 5.27, 32.82], [-1.22, 3.52, 32.41], [-1.16, 5.51, 31.99], [-0.52, 7.24, 31.58], [0.62, 4.77, 31.15], [-2.08, 3.1, 30.74], [-2.06, 5.08, 30.35], [-4.06, 5.01, 29.96], [-0.68, 2.76, 29.46], [0.05, 6.6, 29.1], [-1.68, 5.97, 28.68], [-3.64, 5.93, 28.34], [-2.03, 2.92, 27.8], [-1.3, 4.56, 27.47], [-1.79, 7.11, 26.96], [1.47, 4.23, 26.07], [0.57, 5.85, 26.05], [-1.47, 5.48, 25.84], [-3.29, 5.16, 25.44], [-3.93, 6.3, 43.76], [-3.36, 7.8, 42.99], [-3.49, 9.63, 42.86], [1.47, 3.32, 42.53], [0.0, 2.25, 42.16], [-4.46, 7.71, 41.41], [-6.23, 7.2, 41.24], [2.0, 3.81, 40.73], [-3.08, 7.43, 40.18], [-2.42, 9.16, 39.92], [0.41, 1.62, 39.47], [1.06, 3.33, 39.07], [-3.99, 7.0, 38.59], [-5.97, 6.96, 38.23], [2.47, 2.93, 37.82], [-1.84, 8.56, 37.39], [-3.57, 7.91, 36.98], [-5.57, 7.86, 36.57], [1.27, 3.07, 36.15], [1.91, 4.81, 35.74], [-3.72, 9.11, 35.31], [0.31, 0.68, 34.9], [0.37, 2.67, 34.49], [-3.32, 7.7, 34.07], [-5.05, 7.06, 33.66], [2.5, 4.21, 33.23], [0.77, 3.57, 32.82], [-2.92, 8.6, 32.41], [-6.25, 7.21, 31.99], [1.17, 2.16, 31.58], [-4.46, 6.47, 31.15], [-3.79, 8.17, 30.77], [2.99, 3.4, 30.33], [1.02, 3.32, 29.92], [-2.4, 7.75, 29.56], [-5.06, 8.42, 28.96], [0.12, 0.75, 28.67], [1.75, 4.4, 27.98], [-3.55, 7.87, 27.82], [-2.79, 9.52, 27.55], [0.21, 2.99, 25.66], [-4.55, 5.51, 26.71], [-4.35, 7.45, 26.15], [1.04, 1.43, 25.27], [3.0, 3.67, 25.32]], "relaxed_positions_A": [[-1.69, 5.08, 6.64], [-0.0, 6.78, 6.67], [0.0, 6.78, 9.0], [-1.7, 5.08, 9.01], [-1.69, 5.08, 11.39], [-3.39, 3.39, 11.39], [-3.39, 3.39, 13.79], [-1.69, 5.08, 13.79], [-1.69, 5.08, 16.19], [-3.39, 3.39, 16.19], [-3.39, 3.39, 18.58], [-1.69, 5.08, 18.58], [-1.68, 5.13, 20.95], [-3.35, 3.44, 20.99], [-3.23, 3.51, 23.72], [-1.36, 5.24, 23.89], [-1.69, 8.47, 6.64], [-3.39, 6.78, 6.67], [-3.39, 6.78, 9.0], [-1.7, 8.47, 9.01], [-5.08, 5.08, 11.39], [-3.39, 6.78, 11.39], [-3.39, 6.78, 13.79], [-5.08, 5.08, 13.79], [-5.08, 5.08, 16.19], [-3.39, 6.78, 16.19], [-3.39, 6.78, 18.58], [-5.08, 5.08, 18.58], [-1.67, 8.43, 21.03], [-3.39, 6.75, 21.02], [-3.41, 6.74, 23.65], [-1.79, 8.45, 23.28], [-5.08, 8.47, 6.64], [-3.39, 10.16, 6.67], [-3.39, 10.17, 9.0], [1.69, 1.69, 9.01], [1.69, 1.69, 11.39], [-6.78, 6.78, 11.39], [-3.39, 10.17, 13.79], [1.69, 1.69, 13.79], [-5.08, 8.47, 16.19], [-6.78, 6.78, 16.19], [-3.39, 10.17, 18.58], [1.69, 1.69, 18.58], [-5.1, 8.41, 20.93], [3.36, 3.36, 20.91], [-3.5, 10.02, 23.19], [-5.21, 8.34, 23.45], [1.7, 5.08, 6.64], [-0.0, 3.39, 6.67], [0.0, 3.39, 9.0], [1.69, 5.08, 9.01], [1.69, 5.08, 11.39], [0.0, 3.39, 11.39], [0.0, 3.39, 13.79], [1.69, 5.08, 13.79], [-1.69, 1.69, 16.19], [0.0, 3.39, 16.19], [0.0, 3.39, 18.58], [1.69, 5.08, 18.58], [-1.72, 1.73, 20.96], [-0.01, 3.41, 20.98], [-0.02, 3.43, 23.33], [-1.71, 1.74, 23.2], [1.16, 4.62, 43.75], [-1.66, 2.73, 42.98], [-1.79, 4.56, 42.85], [-3.61, 5.02, 42.51], [-1.69, 7.34, 42.15], [0.63, 6.02, 41.4], [-1.14, 5.51, 41.23], [-3.08, 5.52, 40.72], [-1.38, 2.35, 40.17], [-0.72, 4.09, 39.91], [-1.28, 6.71, 39.46], [-4.02, 5.03, 39.06], [1.1, 5.31, 38.58], [-0.88, 5.27, 38.22], [-2.61, 4.63, 37.81], [-0.14, 3.48, 37.38], [-1.87, 2.84, 36.97], [-0.48, 6.17, 36.55], [-3.81, 4.78, 36.14], [-3.17, 6.51, 35.73], [-2.02, 4.04, 35.3], [-1.38, 5.77, 34.89], [-1.32, 7.77, 34.48], [-1.62, 2.63, 34.06], [0.04, 5.37, 33.65], [-2.58, 5.92, 33.22], [-4.31, 5.28, 32.81], [-1.22, 3.53, 32.39], [-1.16, 5.52, 31.98], [-0.52, 7.25, 31.57], [0.63, 4.78, 31.14], [-2.07, 3.11, 30.71], [-2.06, 5.09, 30.35], [-4.06, 5.02, 29.95], [-0.66, 2.77, 29.45], [0.05, 6.6, 29.09], [-1.68, 5.98, 28.67], [-3.63, 5.93, 28.34], [-2.04, 2.93, 27.78], [-1.31, 4.56, 27.47], [-1.78, 7.12, 26.96], [1.47, 4.24, 26.06], [0.58, 5.85, 26.06], [-1.48, 5.48, 25.83], [-3.29, 5.16, 25.44], [-3.92, 6.31, 43.75], [-3.35, 7.81, 42.98], [-3.49, 9.64, 42.85], [1.47, 3.33, 42.51], [0.01, 2.26, 42.15], [-4.45, 7.72, 41.4], [-6.22, 7.21, 41.23], [2.0, 3.82, 40.72], [-3.07, 7.44, 40.17], [-2.42, 9.17, 39.91], [0.41, 1.63, 39.46], [1.07, 3.34, 39.06], [-3.98, 7.01, 38.58], [-5.96, 6.97, 38.22], [2.47, 2.94, 37.81], [-1.84, 8.57, 37.38], [-3.57, 7.92, 36.97], [-5.56, 7.87, 36.55], [1.28, 3.09, 36.14], [1.92, 4.82, 35.73], [-3.72, 9.12, 35.3], [0.31, 0.69, 34.89], [0.37, 2.68, 34.48], [-3.31, 7.71, 34.06], [-5.05, 7.07, 33.65], [2.51, 4.22, 33.22], [0.77, 3.58, 32.81], [-2.91, 8.61, 32.39], [-6.24, 7.22, 31.98], [1.18, 2.17, 31.57], [-4.46, 6.48, 31.14], [-3.8, 8.19, 30.74], [3.0, 3.41, 30.33], [1.04, 3.36, 29.87], [-2.39, 7.75, 29.57], [-5.04, 8.42, 28.97], [0.13, 0.76, 28.67], [1.75, 4.39, 28.0], [-3.54, 7.88, 27.81], [-2.78, 9.53, 27.57], [0.22, 2.99, 25.69], [-4.55, 5.52, 26.69], [-4.36, 7.46, 26.16], [1.05, 1.43, 25.27], [3.01, 3.66, 25.34]], "largest_force_eV_per_A": 0.053}, "notes_on_the_results": {"warnings": ["The joined cell has rearranged, moving an atom of O in Ga₂O₃ by 1.6 Å, and another search could end elsewhere.", "The crystals have begun to react or mix, and the values include that. These atoms have lost at least half of their shortest bonds to their own crystal, and are bonded to the other: 1 O of Ga₂O₃ (from Ga to Ca)."]}, "run_times": ["structure search with the learned potential PET-MAD and D3 (154 atoms): 472 s on 16 vCPUs (AMD EPYC).", "r²SCAN+rVV10 potentials and edges of a bulk crystal in our DFT code, 2 runs (2 to 10 atoms): 4 to 5 s each on 16 vCPUs (AMD EPYC).", "HSE06 band edges of a bulk crystal in our DFT code, 2 runs (2 to 10 atoms): 7 to 9 s each on 16 vCPUs (AMD EPYC).", "r²SCAN+rVV10 relaxation of a slab in our DFT code, 3 runs (64 to 154 atoms): 51 to 709 s each on 16 vCPUs (Intel Xeon).", "r²SCAN+rVV10 single point of a slab in our DFT code, 3 runs (64 to 154 atoms): 18 to 233 s each on 16 vCPUs (AMD EPYC, Intel Xeon)."]}